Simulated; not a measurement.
{"material": "P4/mmm MnPt(001) on R-3m CaUO₄(01-12)", "family": "metals on semiconductors and insulators", "design": {"substrate": "CaUO4", "film": "MnPt", "fit": 1}, "method": "Our DFT code. r²SCAN+rVV10 with PAW at 480 eV and a dipole correction, on two stoichiometric slabs that meet at one interface, in vacuum. A metal's slab is about 12 Å thick, and another's about 18 to 22 Å, or less in the densest crystals. The learned potential PET-MAD, with D3, thins the strained film, relaxes each slab's far face, and searches the placings of a few stored endings. It moves a magnetic metal, and some other magnets, only as a whole, and those thin as a usual metal does. For up to three pairs of endings, DFT then relaxes up to 6 Å on each side of the interface, with the rest of the film rigid, and the same atoms of each slab alone. The values are those of the pair with the highest work of separation less the cost of its two cuts, which is the potential's less what the bare slabs gain in DFT. Band edges are the unstrained bulk crystals' in HSE06, plus spin–orbit shifts from r²SCAN in VASP where an element is as heavy as Cu (in a magnet, only with Se, Br, Te or I). They are lined up by the atoms' potentials in each slab's middle, and followed to the interface along any field there. Where a metal's carriers enter r²SCAN's own bands, they are read just behind the relaxed atoms. The crystals were relaxed once beforehand in VASP's r²SCAN+rVV10, and PET-MAD ranked their faces.", "check_against_measurements": {"summary": "The barriers were compared with published measurements on 249 pairs, whatever face was measured and with a pair's two barriers related by its measured gap, and were 0.45 eV off for electrons and 0.53 for holes (root mean square), with the largest misses on wide gaps. Their differences between two substrates under one metal beat predicting none, though for electrons only narrowly without the gaps of over 5 eV, but those between two metals on one substrate didn't: they were 0.44 eV off against 0.38, though 70% of those measured at 0.2 eV or more had the right sign. The works were compared with those of 62 pairs, mostly from liquid drops on ceramics or glass and then raised by 28% (the median by which the solid metals' calculated surface energies exceed their liquids' measured surface tensions), and were 0.76 J/m² too high on average, most of all on nitrides, SiC and diamond, and their differences were worse than predicting none (1.04 against 0.54 J/m²). The dipole is unchecked. Where two metals' barriers were calculated to differ by 0.65 eV or more, the measured difference was typically a third of that, so a ranking of metals is the calculation's, and may not hold in real contacts. The 25 electron barriers that were calculated at 0.6 eV or less, with 1.5 eV or more for holes, were 0.5 eV too low on average. About a fifth of the library was added after this comparison: most of its magnets, ordered alloys and semimetals, every crystal of over 24 atoms, and those with Pr, Nd or a noble gas. Eleven electron barriers with those metals, seven of them Cr's, were then 0.77 eV off, or 0.43 without Cr on BN, which was 2.2 eV too low. Three more were stopped unfinished.", "properties": {"electron barrier": {"bar": "missed, with an error in a change of substrate of 0.63 eV, against a bar of 0.40 and 1.31 for predicting no change", "least_change_taken_as_resolved": "0.65 eV"}, "hole barrier": {"bar": "missed, with an error in a change of substrate of 0.80 eV, against a bar of 0.40 and 1.71 for predicting no change", "least_change_taken_as_resolved": "0.8 eV"}}, "failed": {"a barrier's change between two metals on one substrate": "an error of 0.44 eV, against a bar of 0.40 and 0.38 for predicting no change", "work of separation": "an error in a change of 1.04 J/m², against a bar of 0.45 and 0.54 for predicting no change"}}, "known_limit": "Against measurements of liquid metals on crystals with a gap, this method's works of separation did worse than predicting no change. They are those of ideal, clean faces, and can be many times the measured ones, above all on diamond, SiC and nitrides.", "no_result": "The electrons did not reach self-consistency.", "run_times": ["structure search with the learned potential PET-MAD and D3 (120 atoms): 255 s on 16 vCPUs (Intel Xeon).", "r²SCAN+rVV10 potentials and edges of a bulk crystal in our DFT code (6 atoms): 7 s on 16 vCPUs (AMD EPYC).", "HSE06 band edges of a bulk crystal in our DFT code (6 atoms): 53 s on 16 vCPUs (AMD EPYC).", "r²SCAN+rVV10 relaxation of a slab in our DFT code (48 atoms): 153 s on 16 vCPUs (Intel Xeon).", "r²SCAN+rVV10 single point of a slab in our DFT code (48 atoms): 34 s on 16 vCPUs (Intel Xeon).", "r²SCAN+rVV10 relaxation of a slab in our DFT code (72 atoms): 1,085 s on 16 vCPUs (Intel Xeon).", "r²SCAN+rVV10 single point of a slab in our DFT code (72 atoms): 573 s on 16 vCPUs (Intel Xeon)."]}